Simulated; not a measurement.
{"material": "I4/mcm CoSn₂(101) on P-1 In₄Sn₃O₁₂(01-1)", "family": "metals on semiconductors and insulators", "design": {"substrate": "In4Sn3O12", "film": "CoSn2", "fit": 1}, "method": "One abrupt interface between two stoichiometric slabs in vacuum, at 0 K, with the film strained to the substrate. Indices are on the axes of each space group's standard setting. Each crystal was relaxed beforehand in r²SCAN+rVV10 in VASP. The learned potential PET-MAD ranked its faces and endings, and with D3 chose the arrangement, and but for magnetic metals and some other magnets set the film's thinning and inner displacements and each slab's far face, which DFT holds as they are. r²SCAN+rVV10 in our DFT code (PAW, 480 eV, dipole correction) relaxed up to 6 Å on each side of the interface, and the same atoms of each slab alone, for up to three pairs of endings. The values are those of the pair with the highest work of separation less the cost of its two cuts, which is the potential's less what the bare slabs gain in DFT. Band edges are those of the unstrained bulk crystals in HSE06, plus any spin–orbit shift from r²SCAN in VASP, lined up by the atoms' potentials in each slab's middle, and followed to the interface along any field there.", "check_against_measurements": {"summary": "The barriers were compared with published measurements on 249 pairs, whatever face was measured and with a pair's two barriers related by its measured gap, and were 0.45 eV off for electrons and 0.53 for holes (root mean square), with the largest misses on wide gaps. Their differences between two substrates under one metal beat predicting none, though for electrons only narrowly without the gaps of over 5 eV, but those between two metals on one substrate didn't: they were 0.44 eV off against 0.38, though 70% of those measured at 0.2 eV or more had the right sign. The works were compared with those of 62 pairs, mostly from liquid drops on ceramics or glass and then raised by 28% (the median by which the solid metals' calculated surface energies exceed their liquids' measured surface tensions), and were 0.76 J/m² too high on average, most of all on nitrides, SiC and diamond, and their differences were worse than predicting none (1.04 against 0.54 J/m²). The dipole is unchecked. Where two metals' barriers were calculated to differ by 0.65 eV or more, the measured difference was typically a third of that, so a ranking of metals is the calculation's, and may not hold in real contacts. The 25 electron barriers that were calculated at 0.6 eV or less, with 1.5 eV or more for holes, were 0.5 eV too low on average. About a fifth of the library was added after this comparison: most of its magnets, ordered alloys and semimetals, every crystal of over 24 atoms, and those with Pr, Nd or a noble gas. Eleven electron barriers with those metals, seven of them Cr's, were then 0.77 eV off, or 0.43 without Cr on BN, which was 2.2 eV too low. Three more were stopped unfinished.", "properties": {"electron barrier": {"bar": "missed, with an error in a change of substrate of 0.63 eV, against a bar of 0.40 and 1.31 for predicting no change", "least_change_taken_as_resolved": "0.65 eV"}, "hole barrier": {"bar": "missed, with an error in a change of substrate of 0.80 eV, against a bar of 0.40 and 1.71 for predicting no change", "least_change_taken_as_resolved": "0.8 eV"}}, "failed": {"a barrier's change between two metals on one substrate": "an error of 0.44 eV, against a bar of 0.40 and 0.38 for predicting no change", "work of separation": "an error in a change of 1.04 J/m², against a bar of 0.45 and 0.54 for predicting no change"}}, "known_limit": "Against measurements of liquid metals on crystals with a gap, this method's works of separation did worse than predicting no change. They are those of ideal, clean faces, and can be many times the measured ones, above all on diamond, SiC and nitrides.", "warnings": ["Only those faces of In₄Sn₃O₁₂ that have small cells were tried, so it may have one of lower energy.", "In₄Sn₃O₁₂ is an ordered cell, which stands for a crystal whose mixed atoms are usually disordered.", "Nothing tests how far the two crystals would react in time, or whether this interface could be grown. Other faces, endings or oxygen contents can give very different values."], "caution": "Some of these results are doubtful; see the notes after them.", "substrate": {"formula": "In4Sn3O12", "space_group": "P-1", "lattice_lengths_A": [6.178, 6.266, 12.492], "face": "(01-1)", "cells_in_the_ending": 1, "outer_planes_before_relaxing": "O₄, O₂ at 0.6 Å, InSn₃ at 0.9 Å, In₃O at 1.2 Å", "on_the_relaxed_bare_face": "each element's outermost atom lies at a depth of 0.0 Å for O, 0.8 Å for In and 1.0 Å for Sn", "hse06_gap_eV": 2.78, "r2scan_rvv10_gap_without_spin_orbit_coupling_eV": 1.78, "spin_orbit_coupling_included": true, "bare_ionisation_energy_eV": 8.22, "bare_electron_affinity_eV": 5.44}, "film": {"formula": "CoSn2", "space_group": "I4/mcm", "lattice_lengths_A": [6.29, 6.29, 5.416], "face": "(101)", "cells_in_the_ending": 1, "outer_planes_before_relaxing": "Sn, Co at 0.3 Å, Sn at 0.7 Å, Sn at 2.1 Å", "on_the_relaxed_bare_face": "each element's outermost atom lies at a depth of 0.0 Å for Sn and 0.5 Å for Co", "note": "The lattice lengths are the unstrained crystal's, and the bare levels the strained film's.", "bare_work_function_eV": 4.44}, "fit": "3 cells of CoSn₂(101) on 1 of In₄Sn₃O₁₂(01-1), with [010] along [100], in 78.2 Å² and 206 atoms; the film is strained by +1.6% and −1.8% in the plane and +0.0% along its normal", "values": {"electron_barrier_eV": -0.25, "hole_barrier_eV": 3.03, "work_of_separation_J_per_m2": 1.11, "shortest_distance_across_A": 2.02, "interface_dipole_eV": -0.75}, "standard_errors": {"work_of_separation_J_per_m2": 0.01, "electron_barrier_eV": 0.26, "hole_barrier_eV": 0.26, "interface_dipole_eV": 0.28, "shortest_distance_across_A": 0.02}, "definitions": {"electron_barrier_eV": "The substrate's conduction edge less the Fermi level.", "hole_barrier_eV": "The Fermi level less the substrate's valence edge.", "work_of_separation_J_per_m2": "The energy to part the interface into two relaxed slabs, with the film still strained.", "shortest_distance_across_A": "The shortest distance between an atom of the substrate and one of the film.", "interface_dipole_eV": "How far joining raises the film's levels against the substrate's, from where a common vacuum level puts them.", "standard_errors": "Rough allowances for tied endings, a field in a slab, charge in r²SCAN's bands or a semimetal's gap on the k-mesh. They aren't statistical, and leave out the method's own error."}, "search": ["the learned potential PET-MAD, with D3's dispersion, relaxed 64 placings of 2 pairs of endings, and has a work of separation of 1.17 J/m² for this one", "In₄Sn₃O₁₂ ends, before relaxing and in one cell of its face, in O₄, O₂ at 0.6 Å, InSn₃ at 0.9 Å, In₃O at 1.2 Å", "CoSn₂ ends, before relaxing and in one cell of its face, in Sn, Co at 0.3 Å, Sn at 0.7 Å, Sn at 2.1 Å"], "other_endings": ["in the same DFT with In₄Sn₃O₁₂ ending in O₂, O₃ at 0.4 Å, In₃O at 0.9 Å, InSn₃ at 1.2 Å, which ranks 0.00 J/m² behind: electron barrier −0.41 eV, hole barrier 3.19 eV, dipole −0.51 eV and work of separation 1.14 J/m², with a bare ionisation energy of 8.14 eV for In₄Sn₃O₁₂ and Co–O nearest across (its joined cell's furthest atom, of Sn, moved 0.47 Å; less sure, for charge in r²SCAN's own bands and a negative barrier)", "another pair of endings ties with the first, in this ranking or in the potential's alone, so its values could have come first"], "bonding": "shortest distance across 2.02 Å (Co–O, the film's atom first); contacts within 1.17 times their covalent radii and 0.7 Å of both atoms' shortest: Co–O 2.6 per nm² at 2.02–2.04 Å, Sn–O 3.8 per nm² at 2.09–2.12 Å, Co–Sn 1.3 per nm² at 2.63 Å, Sn–Sn 1.3 per nm² at 2.98 Å, Sn–In 1.3 per nm² at 3.12 Å", "structure": {"cell_A": [[6.178, 0.0, 0.0], [-3.084, 12.652, 0.0], [0.0, 0.0, 50.4]], "symbols": "O O O O O O In Sn Sn Sn In In In O O O O O O O O O O O O In In In Sn Sn Sn In O O O O O O O O O O O O In Sn Sn Sn In In In O O O O O O O O O O O O In In In Sn Sn Sn In O O O O O O O O O O O O In Sn Sn Sn In In In O O O O O O O O O O O O In In In Sn Sn Sn In O O O O O O O O O O O O In Sn Sn Sn In In In O O O O O O O O O O O O In In In Sn Sn Sn In O O O O O O Sn Co Sn Sn Co Sn Sn Co Sn Sn Co Sn Sn Co Sn Sn Co Sn Sn Co Sn Sn Co Sn Sn Co Sn Sn Co Sn Sn Co Sn Sn Co Sn Sn Co Sn Sn Co Sn Sn Co Sn Sn Co Sn Sn Co Sn Sn Co Sn", "substrate_atoms": 152, "positions_from_the_learned_potential_A": [[-0.54, 9.84, 7.64], [2.55, 8.16, 7.84], [2.65, 11.39, 8.06], [-0.32, 6.12, 7.88], [-0.23, 3.13, 8.11], [2.62, 4.43, 8.15], [-1.49, 8.03, 8.43], [-1.58, 11.31, 8.66], [4.68, 4.65, 8.65], [1.66, 2.68, 8.68], [1.66, 6.46, 8.7], [5.01, 0.62, 8.77], [1.42, 9.78, 8.71], [1.01, 0.75, 8.52], [3.59, 2.14, 9.12], [0.28, 11.83, 9.29], [3.77, 6.38, 9.48], [-2.11, 9.63, 9.73], [0.41, 8.1, 9.7], [4.87, 4.27, 10.63], [1.38, 2.7, 10.69], [1.46, 5.96, 10.87], [5.05, 0.69, 10.93], [1.71, 10.18, 11.0], [-1.81, 11.83, 11.17], [3.82, 2.56, 11.34], [0.4, 11.73, 11.46], [3.54, 6.0, 11.58], [3.61, 9.85, 11.65], [0.72, 7.9, 11.69], [0.68, 1.05, 11.78], [0.52, 4.42, 11.87], [2.8, 7.98, 12.0], [-0.61, 9.43, 12.2], [-0.72, 6.42, 12.35], [2.7, 1.1, 12.4], [2.88, 4.14, 12.52], [-0.46, 2.64, 12.62], [0.62, 11.61, 13.57], [3.42, 10.1, 13.67], [0.54, 0.47, 13.78], [0.84, 7.83, 13.84], [0.72, 4.87, 14.01], [3.47, 6.27, 14.24], [-0.4, 9.86, 14.34], [2.54, 0.57, 14.44], [-0.62, 6.39, 14.47], [2.65, 4.39, 14.55], [2.73, 8.27, 14.64], [-0.27, 2.49, 14.7], [2.48, 11.67, 14.81], [1.9, 2.48, 14.88], [4.56, 4.04, 15.16], [4.38, 0.96, 15.21], [-1.37, 8.28, 15.29], [-1.15, 11.54, 15.52], [1.44, 9.92, 15.62], [-0.31, 6.17, 16.47], [2.28, 4.56, 16.57], [2.5, 7.82, 16.8], [-0.16, 2.48, 16.88], [2.75, 12.05, 16.93], [2.31, 0.96, 17.21], [4.83, 4.43, 17.28], [4.49, 0.95, 17.39], [-1.59, 7.83, 17.45], [-1.52, 11.71, 17.54], [1.75, 9.7, 17.62], [1.67, 2.87, 17.65], [1.53, 6.24, 17.75], [-2.34, 9.83, 17.85], [0.42, 11.22, 18.08], [0.3, 8.26, 18.25], [3.68, 2.97, 18.31], [3.89, 5.99, 18.42], [0.52, 4.49, 18.52], [4.71, 0.8, 19.47], [-1.75, 11.94, 19.57], [1.55, 2.31, 19.68], [1.85, 9.67, 19.74], [1.73, 6.72, 19.92], [-1.7, 8.11, 20.15], [0.61, 11.7, 20.24], [3.56, 2.41, 20.35], [0.39, 8.24, 20.37], [3.66, 6.23, 20.46], [-2.44, 10.11, 20.54], [0.74, 4.33, 20.6], [0.39, 0.86, 20.71], [2.91, 4.32, 20.78], [-0.6, 5.89, 21.07], [5.39, 2.8, 21.11], [-0.36, 10.12, 21.19], [2.94, 0.73, 21.42], [2.45, 11.76, 21.52], [0.7, 8.02, 22.38], [3.29, 6.4, 22.47], [3.52, 9.66, 22.7], [0.85, 4.32, 22.78], [0.67, 1.24, 22.83], [3.33, 2.81, 23.11], [-0.33, 6.27, 23.19], [-0.68, 2.8, 23.29], [-0.58, 9.67, 23.35], [2.58, 0.9, 23.44], [2.76, 11.54, 23.52], [2.68, 4.72, 23.55], [2.54, 8.08, 23.66], [-1.33, 11.67, 23.75], [4.51, 0.41, 23.98], [1.31, 10.11, 24.15], [4.69, 4.82, 24.21], [-1.28, 7.83, 24.33], [1.53, 6.33, 24.42], [-0.49, 2.67, 25.39], [2.38, 1.17, 25.49], [2.58, 4.14, 25.62], [2.86, 11.49, 25.62], [2.74, 8.52, 25.87], [-0.68, 9.91, 26.11], [4.66, 0.94, 26.11], [4.59, 4.27, 26.25], [1.41, 10.07, 26.22], [-1.5, 8.01, 26.37], [-1.41, 11.94, 26.3], [1.78, 6.19, 26.51], [1.37, 2.73, 26.58], [3.93, 6.14, 26.67], [0.39, 7.68, 27.02], [0.25, 4.65, 27.07], [0.66, 11.97, 27.02], [4.03, 2.61, 27.49], [0.32, 0.96, 27.32], [1.69, 9.88, 28.22], [-1.85, 8.1, 28.52], [-1.64, 11.54, 28.43], [1.92, 6.2, 28.73], [1.57, 2.94, 28.76], [4.49, 4.68, 29.23], [0.61, 8.19, 29.08], [0.43, 4.74, 29.25], [0.46, 11.51, 29.09], [3.63, 2.72, 29.49], [0.73, 0.79, 29.26], [3.63, 6.5, 29.81], [3.61, 9.93, 29.37], [2.77, 0.76, 29.75], [5.55, 1.98, 30.24], [2.5, 11.84, 30.02], [-0.27, 6.77, 30.35], [-0.4, 9.92, 30.29], [2.38, 8.55, 30.39], [1.3, 3.46, 42.76], [3.03, 5.42, 42.19], [4.3, 3.02, 42.26], [2.13, 1.29, 40.77], [0.02, 11.48, 40.29], [2.04, 4.74, 39.99], [4.12, 3.13, 38.69], [3.09, 0.62, 38.3], [1.04, 2.3, 38.0], [2.05, 4.91, 36.64], [3.06, 2.41, 36.28], [-1.05, 12.57, 35.93], [1.02, 2.52, 34.5], [3.08, 4.2, 34.31], [4.03, 1.75, 33.85], [1.93, 0.14, 32.41], [3.27, 6.1, 32.38], [2.08, 3.75, 31.79], [1.3, 11.9, 42.76], [-0.06, 1.2, 42.19], [-1.87, 11.45, 42.26], [2.13, 9.73, 40.77], [3.1, 7.27, 40.29], [5.13, 0.52, 39.99], [-2.06, 11.56, 38.69], [3.1, 9.06, 38.3], [1.04, 10.74, 38.0], [5.13, 0.73, 36.62], [3.08, 10.85, 36.27], [2.08, 8.33, 35.98], [0.99, 10.9, 34.66], [6.15, 0.03, 34.29], [-2.09, 10.22, 33.84], [2.11, 8.53, 32.44], [-0.09, 1.8, 32.2], [1.85, 12.07, 32.02], [-1.79, 7.68, 42.76], [-0.05, 9.63, 42.19], [1.22, 7.24, 42.26], [-0.96, 5.51, 40.77], [0.01, 3.05, 40.29], [-1.04, 8.96, 39.99], [1.03, 7.34, 38.69], [0.01, 4.84, 38.3], [4.13, 6.52, 38.0], [-1.04, 9.16, 36.63], [0.01, 6.62, 36.32], [5.16, 4.09, 35.94], [4.14, 6.68, 34.74], [0.06, 8.42, 34.35], [1.09, 5.93, 33.9], [5.11, 4.29, 32.53], [0.01, 10.16, 32.27], [-0.94, 7.71, 32.11]], "relaxed_positions_A": [[-0.54, 9.84, 7.64], [2.55, 8.16, 7.84], [2.65, 11.39, 8.06], [-0.32, 6.12, 7.88], [-0.23, 3.13, 8.11], [2.62, 4.43, 8.15], [-1.49, 8.03, 8.43], [-1.58, 11.31, 8.66], [4.68, 4.65, 8.65], [1.66, 2.68, 8.68], [1.66, 6.46, 8.7], [5.01, 0.62, 8.77], [1.42, 9.78, 8.71], [1.01, 0.75, 8.52], [3.59, 2.14, 9.12], [0.28, 11.83, 9.29], [3.77, 6.38, 9.48], [-2.11, 9.63, 9.73], [0.41, 8.1, 9.7], [4.87, 4.27, 10.63], [1.38, 2.7, 10.69], [1.46, 5.96, 10.87], [5.05, 0.69, 10.93], [1.71, 10.18, 11.0], [-1.81, 11.83, 11.17], [3.82, 2.56, 11.34], [0.4, 11.73, 11.46], [3.54, 6.0, 11.58], [3.61, 9.85, 11.65], [0.72, 7.9, 11.69], [0.68, 1.05, 11.78], [0.52, 4.42, 11.87], [2.8, 7.98, 12.0], [-0.61, 9.43, 12.2], [-0.72, 6.42, 12.35], [2.7, 1.1, 12.4], [2.88, 4.14, 12.52], [-0.46, 2.64, 12.62], [0.62, 11.61, 13.57], [3.42, 10.1, 13.67], [0.54, 0.47, 13.78], [0.84, 7.83, 13.84], [0.72, 4.87, 14.01], [3.47, 6.27, 14.24], [-0.4, 9.86, 14.34], [2.54, 0.57, 14.44], [-0.62, 6.39, 14.47], [2.65, 4.39, 14.55], [2.73, 8.27, 14.64], [-0.27, 2.49, 14.7], [2.48, 11.67, 14.81], [1.9, 2.48, 14.88], [4.56, 4.04, 15.16], [4.38, 0.96, 15.21], [-1.37, 8.28, 15.29], [-1.15, 11.54, 15.52], [1.44, 9.92, 15.62], [-0.31, 6.17, 16.47], [2.28, 4.56, 16.57], [2.5, 7.82, 16.8], [-0.16, 2.48, 16.88], [2.75, 12.05, 16.93], [2.31, 0.96, 17.21], [4.83, 4.43, 17.28], [4.49, 0.95, 17.39], [-1.59, 7.83, 17.45], [-1.52, 11.71, 17.54], [1.75, 9.7, 17.62], [1.67, 2.87, 17.65], [1.53, 6.24, 17.75], [-2.34, 9.83, 17.85], [0.42, 11.22, 18.08], [0.3, 8.26, 18.25], [3.68, 2.97, 18.31], [3.89, 5.99, 18.42], [0.52, 4.49, 18.52], [4.71, 0.8, 19.47], [-1.75, 11.94, 19.57], [1.55, 2.31, 19.68], [1.85, 9.67, 19.74], [1.73, 6.72, 19.92], [-1.7, 8.11, 20.15], [0.61, 11.7, 20.24], [3.56, 2.41, 20.35], [0.39, 8.24, 20.37], [3.66, 6.23, 20.46], [-2.44, 10.11, 20.54], [0.74, 4.33, 20.6], [0.39, 0.86, 20.71], [2.91, 4.32, 20.78], [-0.6, 5.89, 21.07], [5.39, 2.8, 21.11], [-0.36, 10.12, 21.19], [2.94, 0.73, 21.42], [2.45, 11.76, 21.52], [0.7, 8.02, 22.38], [3.29, 6.4, 22.47], [3.52, 9.66, 22.7], [0.85, 4.32, 22.78], [0.67, 1.24, 22.83], [3.33, 2.81, 23.11], [-0.33, 6.27, 23.19], [-0.68, 2.8, 23.29], [-0.58, 9.67, 23.35], [2.58, 0.9, 23.44], [2.76, 11.54, 23.52], [2.68, 4.72, 23.55], [2.54, 8.08, 23.66], [-1.33, 11.67, 23.75], [4.51, 0.41, 23.98], [1.31, 10.11, 24.15], [4.69, 4.82, 24.21], [-1.28, 7.83, 24.33], [1.53, 6.33, 24.42], [-0.49, 2.66, 25.38], [2.37, 1.17, 25.48], [2.58, 4.12, 25.59], [2.87, 11.48, 25.61], [2.74, 8.53, 25.84], [-0.69, 9.91, 26.07], [4.66, 0.94, 26.13], [4.59, 4.27, 26.27], [1.4, 10.07, 26.22], [-1.51, 8.02, 26.38], [-1.42, 11.94, 26.33], [1.77, 6.19, 26.52], [1.37, 2.72, 26.6], [3.91, 6.14, 26.62], [0.39, 7.7, 26.99], [0.25, 4.66, 27.05], [0.66, 11.96, 26.99], [4.03, 2.62, 27.46], [0.33, 0.96, 27.34], [1.69, 9.86, 28.21], [-1.87, 8.1, 28.49], [-1.63, 11.52, 28.43], [1.9, 6.22, 28.72], [1.59, 2.95, 28.74], [4.5, 4.71, 29.14], [0.61, 8.18, 29.08], [0.44, 4.72, 29.27], [0.48, 11.49, 29.09], [3.64, 2.74, 29.49], [0.75, 0.79, 29.3], [3.62, 6.49, 29.81], [3.61, 9.93, 29.37], [2.82, 0.77, 29.65], [5.55, 2.0, 30.21], [2.48, 11.83, 30.02], [-0.31, 6.8, 30.36], [-0.4, 9.88, 30.26], [2.4, 8.52, 30.39], [1.29, 3.49, 42.8], [3.03, 5.44, 42.23], [4.3, 3.04, 42.3], [2.12, 1.32, 40.81], [0.01, 11.51, 40.33], [2.04, 4.76, 40.03], [4.11, 3.15, 38.73], [3.09, 0.65, 38.34], [1.03, 2.33, 38.03], [2.04, 4.92, 36.66], [3.06, 2.44, 36.3], [-1.06, 12.6, 35.95], [1.01, 2.52, 34.49], [3.05, 4.21, 34.3], [4.02, 1.74, 33.84], [1.91, 0.13, 32.4], [3.25, 6.12, 32.39], [2.05, 3.81, 31.78], [1.3, 11.92, 42.8], [-0.06, 1.22, 42.23], [-1.87, 11.48, 42.3], [2.13, 9.75, 40.81], [3.1, 7.29, 40.33], [5.13, 0.55, 40.03], [-2.06, 11.58, 38.73], [3.09, 9.08, 38.34], [1.03, 10.76, 38.03], [5.11, 0.75, 36.63], [3.09, 10.87, 36.28], [2.07, 8.36, 36.0], [0.99, 10.92, 34.66], [6.13, 0.05, 34.33], [-2.09, 10.24, 33.84], [2.09, 8.55, 32.46], [-0.11, 1.8, 32.17], [1.86, 12.09, 32.03], [-1.79, 7.71, 42.8], [-0.06, 9.66, 42.23], [1.21, 7.26, 42.3], [-0.96, 5.54, 40.81], [0.01, 3.07, 40.33], [-1.05, 8.98, 40.03], [1.02, 7.37, 38.73], [0.0, 4.87, 38.34], [4.12, 6.55, 38.03], [-1.05, 9.18, 36.65], [0.02, 6.63, 36.33], [5.15, 4.1, 35.95], [4.13, 6.7, 34.75], [0.04, 8.46, 34.38], [1.06, 5.96, 33.9], [5.08, 4.3, 32.54], [-0.03, 10.17, 32.23], [-0.95, 7.72, 32.14]], "largest_force_eV_per_A": 0.014}, "notes_on_the_results": {"warnings": ["The Fermi level has reached r²SCAN's own conduction band, whose carriers hold it back, so the barriers are less sure. The edges are read just behind the relaxed atoms.", "A negative barrier's size isn't reliable, since the edges were corrected after the charge had settled, and the k-mesh misses the band's extremum. It means that there is little or no barrier, and that the other is about the gap."]}, "run_times": ["structure search with the learned potential PET-MAD and D3 (206 atoms): 722 s on 16 vCPUs (Intel Xeon).", "r²SCAN+rVV10 potentials and edges of a bulk crystal in our DFT code (38 atoms): 14 s on 16 vCPUs (AMD EPYC).", "HSE06 band edges of a bulk crystal in our DFT code (38 atoms): 17 s on 60 vCPUs (AMD EPYC).", "r²SCAN+rVV10 relaxation of a slab in our DFT code, 5 runs (54 to 206 atoms): 93 to 777 s each on 16 vCPUs (AMD EPYC).", "r²SCAN+rVV10 single point of a slab in our DFT code, 4 runs (152 to 206 atoms): 149 to 520 s each on 60 vCPUs (Intel Xeon).", "r²SCAN+rVV10 single point of a slab in our DFT code (54 atoms): 130 s on 16 vCPUs (Intel Xeon)."]}